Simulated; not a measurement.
{"film": "amorphous In–Ga oxide (In:Ga = 1:5)", "defect": "one F in place of an O", "series": "F atoms in place of O in amorphous In–Ga oxide (In:Ga = 1:5), from site to site", "method": "Plane-wave PAW DFT in our DFT code, at the one k-point (¼, ¼, ¼) and at the film's own fixed lattice. r²SCAN found the structures, with the middle of a smooth cutoff at 330 eV in the searches and then at 540 eV. HSE06, DD-PBE0 and HISS are single points at those structures, at 510 eV. DD-PBE0 has 1/ε∞ = 0.298 of exact exchange, by the film's calculated ε∞, and HISS is a double range-separated hybrid. An even number of electrons was relaxed without spin, and then tested for a lower magnetic state in r²SCAN, but not in the hybrids. \"HSE06, relaxed\" is no single point, but has each structure converged again in HSE06. At each charge DFT relaxed starting structures about the site. Where a first round of those gave a form of the wanted sort, with an even number of electrons, a learned potential proposed more. The lowest form of that sort was taken, which needn't be the lowest in the cell. Where hops were searched, it then settled, step by step, into any lower minimum that it reaches with its charge kept, either over less than 0.2 eV or, if that minimum is no hop away, by a way no higher than its lowest hop. The film wasn't annealed about it. At +1 it's the ion F⁻ at the chosen O's site, or within 2.5 Å of it. At −1, r²SCAN searched for a form that traps two further electrons on metals, of which one lies within 4.2 Å of that site or of the ion. Where there is none, or the level (+1/−1) lies over the conduction edge, it's a shallow donor as far as this search shows, and any such trap is at most metastable. Its starts had the ion at or beside its site, so that form and level are for an ion that has had no time to diffuse away. Parting into a neutral vacancy and a distant ion is often lower, and is estimated apart, where both were calculated. That adds the vacancy's formation energy to that of the added ion that is its cell's lowest in r²SCAN, with no interaction or barrier. Charge 0 wasn't searched, since all three traps of one electron that we tested gave it to the band in a larger cell. A hop moves the defect by over 1.5 Å, or changes which anions are bonded to each other. It keeps its charge all the way, and in r²SCAN has a barrier back of at least 0.15 eV. Ways on which the charge leaves for a band weren't aimed at, and don't count. A move of under 2.5 Å counts only if the ion both loses a metal and gains one. Changing places with an O was hardly searched. A hop may only cross the void that it's in, and leaving that can take several times as much, so the lowest doesn't show how mobile it is. Its hops were aimed at places between the film's atoms. Most leave its own site vacant, though an O may move in. Those by way of a second vacancy, which may be far lower, weren't searched. A hop's barrier is r²SCAN's highest saddle over the start, with no zero-point energy or correction for images. Where it has several, those within 0.1 eV of that one were tested too, and some lower ones, as where its prefactor is large. Its rate adds the waiting time over any of them that lengthens the wait by a quarter or more in some method. An untested one may still be the slowest. A rate is along that one way, and counts no time in any minimum but the start. A hop's end may fall further. A single hop may be undone, so these aren't the activation energies of diffusion. Climbing-image nudged elastic bands (NEBs) ran towards the likeliest neighbouring minima. A saddle was sought at each hump, and any that converged was relaxed down both sides, until saddles, or NEBs with no hump, joined the two ends, or a few rounds had run. The lowest hops found are given, with each sort of end in turn. Rates are from harmonic transition-state theory with quantum modes and no thermal expansion, times Skodje and Truhlar's tunnelling factor for a parabolic barrier. A prefactor is one saddle's rate divided by exp(−barrier/kT), so it includes the zero-point energy, which the barrier leaves out. Every method's rate has r²SCAN's prefactor, in which any other mode within 15 cm⁻¹ of zero counts as 15. The modes are the whole cell's, at the lower cutoff. Structures and charges are r²SCAN's. A way that was still unjoined after a few rounds of NEBs was dropped, unless those put it under every joined hop, in which case more were run. In, Ga and Zn count as bonded to O, F or N within 2.65, 2.35 and 2.5 Å, and to Cl within 0.35 more. Two anions are bonded within 2.1 Å, or 2.3 with Cl. A metal's count of O leaves out an added O₂. Its bond to O is broken or made if it passes that length by 0.15 Å on both sides.", "film's_making": "The film is modelled by 8 cubic, periodic and stoichiometric cells of 180 atoms, with no surface and no hydrogen of their own. A learned potential cooled each from a melt, at 10 K/ps from 1,900 to 700 K, at no pressure. r²SCAN relaxed the cells to zero pressure, though a cube keeps a shear stress of about 1 GPa, and aged them: it put a vacancy (neutral, and +2) or a proton at each O, or a hydride beside each metal atom, relaxed, undid that and relaxed again, and kept any form that was over 0.04 eV lower with no O–O or metal–metal bond. A wider search can still find lower ones. A sputtered or ALD film isn't made so, and its structure may differ.", "known_errors": "At 14 sites of seven such defects in two compositions, r²SCAN's search was repeated with about twice the starts and paths. Two, of F and Cl in an O's place, found lower starts and hadn't ended. Of the others' 14 lowest barriers, eight stayed within 0.05 eV, and six fell, by 3 to 23%, so a lower hop is often missed. Converged again in cells four times as large, in r²SCAN at the lower cutoff, 13 barriers moved by 0.06 eV (root mean square; 4% of their mean), and one of them by about 20%. Another, which moves 26 atoms, didn't converge there. At the same structures, 94 r²SCAN barriers, none of them O₂'s, differed in VASP by 0.05 eV (root mean square; 4% of their mean), and the oxide ion's by 9%. Against the RPA at the same structures, 131 barriers of F, Cl, N₂ and the oxide ion differed by 8% in r²SCAN, 4% in HSE06, 5% in DD-PBE0 and 14% in HISS (root mean squares, over their mean of 1.3 eV). These defects' prefactors weren't tested, and nor was the harmonic approximation.", "lab_check": "We know of no measured barrier or rate that is surely this defect's, so these values are unchecked.", "cell": {"atoms": "In12 Ga60 O108", "side_Å": 13.13, "film's_density_g/cm³": 5.5}, "site": "cell 6, site 101 (InGa2), an O that was chosen at random, apart from its cell's others", "charges": [{"charge": "+1", "start": {"it_is": "a fluoride ion", "its_anions": [{"atom": "F", "its_metals_(and_how_many_O_each_has)": "Ga at 1.91 Å (3 O), Ga at 1.97 Å (3 O)", "Bader_charge_e": -0.78}]}, "search": "18 relaxations at neighbouring places, 13 NEBs and 16 saddles, some of which may be the same", "hops": [{"hop": "F moves to another place", "its_move_Å": 4.18, "its_metals": {"kept": "none", "lost": "Ga2", "gained": "InGa"}, "from_its_site_at_the_start_and_the_end_Å": [0.3, 3.9], "an_O_ends_within_1_Å_of_where_it_was": false, "saddles_on_the_way": 3, "film's_change": {"furthest_move": "F by 4.18 Å", "move_over_0.5_Å": "1 F, 4 O and 1 Ga", "bonds_broken": "1 In–O", "bonds_made": "1 In–O and 1 Ga–O"}, "saddle": {"its_unstable_mode_moves_most": "F", "its_anions": [{"atom": "F", "its_metals_(and_how_many_O_each_has)": "Ga at 2.03 Å (4 O), In at 2.21 Å (5 O)", "Bader_charge_e": -0.79}], "atoms_within_3.5_Å_of_the_moving_F_xyz": "F 0.00 0.00 0.00; Ga 0.79 -1.12 -1.50; In -2.12 -0.32 -0.54; O -0.88 -0.51 -2.21; O -1.34 -2.23 0.39; O 2.49 0.58 0.70; O 1.72 -2.02 -0.13; O -2.08 1.65 0.65; Ga 2.22 1.40 -0.88; Ga 0.41 -2.69 0.95; O 1.86 0.19 -2.22; O -0.53 0.56 2.93; Ga -0.94 2.15 1.95; O 0.36 3.17 1.19; O 1.31 2.94 -1.26", "imaginary_wavenumber_cm⁻¹": 62}, "end": {"it_is": "a fluoride ion", "its_anions": [{"atom": "F", "its_metals_(and_how_many_O_each_has)": "Ga at 2.01 Å (4 O), In at 2.16 Å (4 O)", "Bader_charge_e": -0.81}]}, "end_over_the_start_eV": {"r²SCAN": 2.02, "HSE06": 2.18, "DD-PBE0": 2.27, "HISS": 2.49, "HSE06, relaxed": 2.18}, "barrier_eV": {"r²SCAN": 2.48, "HSE06": 2.62, "DD-PBE0": 2.69, "HISS": 2.9, "HSE06, relaxed": 2.63}, "barrier's_range_across_methods": {"eV": 0.42, "percent_of_their_mean": 16}, "zero-point_change_eV": -0.05, "other_saddles_that_slow_it": [{"over_r²SCAN's_highest_eV": {"r²SCAN": 0.0, "HSE06": -0.09, "DD-PBE0": -0.12, "HISS": -0.22}, "imaginary_wavenumber_cm⁻¹": 56, "zero-point_change_eV": -0.02, "prefactor_THz": {"100 °C": 12.0, "250 °C": 12.0, "400 °C": 12.0}}, {"over_r²SCAN's_highest_eV": {"r²SCAN": -0.11, "HSE06": -0.22, "DD-PBE0": -0.28, "HISS": -0.43}, "imaginary_wavenumber_cm⁻¹": 62, "zero-point_change_eV": 0.01, "prefactor_THz": {"100 °C": 1.6, "250 °C": 1.8, "400 °C": 1.9}}], "rates": {"100 °C": {"prefactor_THz": 22.0, "log10_of_the_rate_per_second": {"r²SCAN": -20.6, "HSE06": -22.1, "DD-PBE0": -23.0, "HISS": -25.8, "HSE06, relaxed": -22.2}, "range_in_decades": 5.2}, "250 °C": {"prefactor_THz": 18.0, "log10_of_the_rate_per_second": {"r²SCAN": -11.1, "HSE06": -12.1, "DD-PBE0": -12.7, "HISS": -14.6, "HSE06, relaxed": -12.1}, "range_in_decades": 3.5}, "400 °C": {"prefactor_THz": 17.0, "log10_of_the_rate_per_second": {"r²SCAN": -5.9, "HSE06": -6.6, "DD-PBE0": -7.0, "HISS": -8.5, "HSE06, relaxed": -6.6}, "range_in_decades": 2.6}}, "notes": ["Its rates count the other saddles given too, while the barrier and the prefactor beside them are those of r²SCAN's highest alone. A height over it is from single points at both saddles, as the search left them, with spin tested only at a narrow gap. Relaxed HSE06 takes HSE06's."]}], "barriers_of_the_other_hops_that_were_found,_in_r²SCAN_at_the_lower_cutoff_eV": [2.52, 3.05, 3.24, 3.3]}], "note_on_the_runs": "A run of rough relaxations has up to four, with the time of all and the steps of the longest.", "run_times": ["rough r²SCAN relaxations of a search, in our DFT code, 5 runs (180 atoms): 312 to 1,363 s each on 4 vCPUs (AMD EPYC, Intel Xeon).", "rough r²SCAN bands, with their saddles and descents, in our DFT code, 13 runs (180 atoms): 553 to 2,322 s each on 4 vCPUs (AMD EPYC, AMD EPYC 9755, Intel Xeon).", "r²SCAN saddle search and single point, in our DFT code (180 atoms): 409 s on 8 vCPUs (AMD EPYC 9755).", "single points in HSE06, DD-PBE0, HISS, with the search for lower states, in our DFT code, 2 runs (180 atoms): 46 to 54 s each on one H100.", "HSE06 saddle search and single point, in our DFT code (180 atoms): 37 s on one H100.", "r²SCAN relaxation and single point, in our DFT code (180 atoms): 360 s on 8 vCPUs (AMD EPYC 9755).", "HSE06 relaxation and single point, in our DFT code (180 atoms): 22 s on one H100.", "the whole cell's rough r²SCAN force constants, by finite differences, in our DFT code, 4 runs (180 atoms): 237 to 251 s each on one H100.", "single points in r²SCAN, HSE06, DD-PBE0, HISS, with the search for lower states, in our DFT code, 3 runs (180 atoms): 46 to 73 s each on one H100."]}